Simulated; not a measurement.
{"property": "nucleation of a metal on a surface: a small cluster, flat against heaped", "metal": "Co", "atoms": 6, "substrate": "monolayer WSe₂", "series": ["Co clusters on monolayer WSe₂, by the number of atoms", "Clusters of 6 atoms on monolayer WSe₂, by the metal", "Clusters of 6 Co atoms, by the substrate"], "slab": "It's one free-standing layer. Its cell has 48 atoms.", "method": "Plane-wave PAW DFT, with a dipole correction, a 2×2 k-mesh and 0.03 eV of Gaussian smearing, from which the energies are extrapolated to none. r²SCAN+rVV10 (cutoff 510 eV) chose the structures. PBEsol (420 eV) and rev-vdW-DF2 (420 eV) relaxed those again wherever they give a value, with no wider search. Each of these has its own lattice constant. HSE06+D3(BJ) (420 eV) gives single points on r²SCAN+rVV10's structures. In the DFT code each final energy had a search for lower electronic states with collinear spins, which doesn't try every magnetic order. There is no spin–orbit, zero-point or thermal term, and no vibrations were calculated. The free atom is in each method's lowest state, which needn't be the real atom's.", "search": "The learned potentials PET-MAD-S v1.6.0 and PET-OMat-S v1.0.0 (with D3) and a third one relaxed 490 random, grown and altered starts, and any that split or came within 4.3 Å of its periodic image was dropped. r²SCAN+rVV10 at 450 eV on a 1×1 k-mesh shifted off Γ began to relax 24 of their low structures, and went on with 9, of which 5 had the full settings. A potential also chose some of the relaxations' steps, but every structure here ends on DFT's own forces (at most 0.06 eV/Å, or 0.08 in the other relaxed methods).", "definitions": "A cluster is heaped if an atom sits on top of others, or stands over 1.2 Å above one and clearly further from the slab, so an upright one counts. Any other is called flat, and can be tilted, puckered or even three-dimensional. Either may be a saddle. One under which a bond of the slab has parted counts apart, as reacted. Reactions, alloying and defects weren't searched for. But for their difference, the energies are of the lower of flat and heaped, and a positive binding is a gain.", "known_errors": "This method missed our own marks against measurements. In r²SCAN+rVV10, dimers' binding on metals had a median error of 47% (0.09 eV; always guessing the measured median gives 34%), too strong in 6 of 14, with the right sign in 10 of 11 changes over 0.1 eV. Lone atoms' binding, nearly all on metals, had a median error of 26% (0.53 eV; always guessing the measured median gives 15%), too strong in 21 of 26, with the right sign in 48 of 62 changes over 0.1 eV. Whether the flat cluster of six is the lower gave the observed wetting in 50 of 59 pairs, and wrongly said 'wets' in 9 and 'does not wet' in 0, while guessing that metals alone are wetted gets 50. No nitride, silica or passivated face was among these. A search of twice the effort from another seed, on 25 random pairs of this sort, ended over 0.1 eV lower for 8 of 129 structures and as much higher for 1 (by at most 1.2 eV, or 11% of that one's binding against free atoms). It found 6 forms that the first hadn't, and missed 3. With a denser mesh (and a metal one layer thicker) or a wider sheet, the binding per atom of 12 clusters of four against free atoms moved by at most 0.09 eV (2%). Heaped less flat moved by at most 0.11 eV (10% of its mean size), but for one case whose new search missed the lowest heap, by 2.0 eV.", "doubts": ["Some of these results are doubtful; see the notes after them."], "energies_eV": {"heaped less flat, for the whole cluster (positive if flat is lower)": {"r²SCAN+rVV10": -0.73, "PBEsol": -2.2, "rev-vdW-DF2": -1.72, "HSE06+D3(BJ)": 0.81}, "binding per atom, against lone adatoms": {"r²SCAN+rVV10": 1.05, "PBEsol": 0.97, "rev-vdW-DF2": 1.04, "HSE06+D3(BJ)": 1.16}, "binding of the last atom, against a lone adatom": {"r²SCAN+rVV10": 1.82, "PBEsol": 2.15, "rev-vdW-DF2": 2.02}, "energy per atom over the bulk metal": {"r²SCAN+rVV10": 2.14, "PBEsol": 2.15, "rev-vdW-DF2": 2.05}, "binding per atom, against free atoms": {"r²SCAN+rVV10": 2.75, "PBEsol": 3.67, "rev-vdW-DF2": 3.12, "HSE06+D3(BJ)": 2.03}, "binding against two clusters, of 4 and 2 atoms": {"r²SCAN+rVV10": 2.26, "PBEsol": 1.96, "rev-vdW-DF2": 2.17, "HSE06+D3(BJ)": 2.5}, "binding against two clusters, of 3 and 3 atoms": {"r²SCAN+rVV10": 2.67, "PBEsol": 3.45, "rev-vdW-DF2": 3.07}}, "agreement_on_the_sign": {"heaped less flat, for the whole cluster (positive if flat is lower)": "the methods disagree", "binding per atom, against lone adatoms": "all 4 methods agree"}, "reacted_over_the_lowest_intact_in_r²SCAN+rVV10_eV": -1.66, "structures_in_r²SCAN+rVV10": {"surface_cell_ang": [[13.2, 0.0], [6.6, 11.43]], "flat": {"shape": "planar", "raised_atoms": 0, "distances_between_neighbours_ang": [2.35, 2.35, 2.35, 2.37, 2.37, 2.37, 2.38, 2.38, 2.38], "each_atom's_nearest_in_the_slab_ang": ["Se 2.41", "Se 2.42", "Se 2.42", "Se 2.41", "Se 2.41", "Se 2.42"], "heights_over_the_clean_slab's_highest_atom_but_H_ang": [2.36, 2.13, 2.13, 2.36, 2.36, 2.13], "largest_move_of_a_slab_atom_but_H_ang": 0.02, "bader_charge_e": 0.69, "atoms'_Hirshfeld_moments_muB": [2.0, 2.0, 2.0, 2.0, 2.0, 2.0], "moment_of_the_cell_muB": 12.0, "highest_filled_and_lowest_empty_level_on_the_mesh_from_the_vacuum_eV": [-4.36, -3.71], "binding_within_the_cluster_lifted_off_and_frozen_eV": 12.2, "binding_of_that_frozen_cluster_to_the_slab_eV": 3.58, "distance_to_its_periodic_image_ang": 8.5, "atoms_from_its_middle_ang": ["Co 0.02 1.37 0.11", "Co -2.32 1.40 -0.12", "Co -0.05 -2.71 -0.11", "Co -1.20 -0.67 0.12", "Co 1.18 -0.70 0.11", "Co 2.37 1.31 -0.11"], "nearest_slab_atoms_ang": ["Se 1.65 -0.96 -2.23", "Se 0.00 1.91 -2.23", "Se -1.65 -0.95 -2.23", "Se 0.00 -3.81 -2.27", "Se -3.30 1.90 -2.27", "Se 3.30 1.91 -2.27"]}, "heaped": {"shape": "three-dimensional", "raised_atoms": 2, "distances_between_neighbours_ang": [2.27, 2.27, 2.31, 2.31, 2.32, 2.32, 2.36, 2.36, 2.4, 2.43, 2.43, 3.27], "each_atom's_nearest_in_the_slab_ang": ["Se 2.43", "Se 2.86, Se 2.86, Se 3.25", "Se 3.89", "Se 2.26, Se 2.29, Se 2.29", "Se 3.88", "Se 2.26, Se 2.29, Se 2.29"], "heights_over_the_clean_slab's_highest_atom_but_H_ang": [2.5, 2.3, 3.47, 1.16, 3.47, 1.16], "largest_move_of_a_slab_atom_but_H_ang": 0.15, "bader_charge_e": 0.67, "atoms'_Hirshfeld_moments_muB": [2.0, 1.9, 2.2, 1.0, 2.2, 1.0], "moment_of_the_cell_muB": 10.0, "highest_filled_and_lowest_empty_level_on_the_mesh_from_the_vacuum_eV": [-3.89, -3.32], "binding_within_the_cluster_lifted_off_and_frozen_eV": 13.26, "binding_of_that_frozen_cluster_to_the_slab_eV": 3.26, "distance_to_its_periodic_image_ang": 9.9, "atoms_from_its_middle_ang": ["Co 0.00 1.20 0.15", "Co 0.00 -1.19 -0.04", "Co -1.64 -0.04 1.13", "Co -1.66 0.04 -1.18", "Co 1.64 -0.04 1.13", "Co 1.66 0.04 -1.18"], "nearest_slab_atoms_ang": ["Se 1.64 -1.94 -2.26", "Se -1.65 -1.94 -2.26", "Se 0.00 1.17 -2.28", "Se 3.38 1.07 -2.30", "Se -3.38 1.07 -2.30", "W 1.67 0.05 -3.96", "W -1.67 0.05 -3.96"]}, "reacted": {"shape": "three-dimensional", "distances_between_neighbours_ang": [2.24, 2.28, 2.29, 2.34, 2.36, 2.39, 2.44, 2.51, 2.81, 2.84, 3.06], "each_atom's_nearest_in_the_slab_ang": ["Se 2.43, W 2.46, W 2.66, W 2.70", "Se 2.28, Se 2.43, Se 2.55", "Se 2.25, Se 2.39, Se 2.40", "Se 2.23, Se 2.28, Se 2.43", "Se 2.35", "Se 2.91"], "heights_over_the_clean_slab's_highest_atom_but_H_ang": [0.08, 1.32, 1.1, 1.18, 2.88, 2.78], "slab_bonds_parted": {"Se–W": 3}, "largest_move_of_a_slab_atom_but_H_ang": 2.54, "bader_charge_e": 1.2, "atoms'_Hirshfeld_moments_muB": [1.6, 1.7, 1.6, 1.3, 2.1, 2.2], "moment_of_the_cell_muB": 10.0, "highest_filled_and_lowest_empty_level_on_the_mesh_from_the_vacuum_eV": [-4.42, -3.92], "distance_to_its_periodic_image_ang": 9.7, "atoms_from_its_middle_ang": ["Co -1.96 -0.90 -1.47", "Co 0.05 -1.27 -0.24", "Co -1.51 1.08 -0.45", "Co 1.55 1.10 -0.38", "Co -0.08 0.47 1.32", "Co 1.94 -0.48 1.22"], "nearest_slab_atoms_ang": ["Se 1.73 -0.70 -1.67", "Se 0.02 2.33 -1.53", "Se -2.02 -0.79 0.95", "Se -3.31 2.21 -1.57", "Se 3.36 2.25 -1.54", "W -3.29 -1.58 -3.43", "Se 0.00 -3.45 -1.57", "W -0.10 -1.55 -3.27", "W -1.68 1.13 -3.22", "Se -3.24 -3.40 -1.65", "W 1.68 1.29 -3.23", "Se -4.85 -0.63 -1.66"]}}, "states_in_HSE06+D3(BJ)": {"flat": {"moment_of_the_cell_muB": 12.0, "highest_filled_and_lowest_empty_level_on_the_mesh_from_the_vacuum_eV": [-4.77, -3.45]}, "heaped": {"moment_of_the_cell_muB": 10.0, "highest_filled_and_lowest_empty_level_on_the_mesh_from_the_vacuum_eV": [-3.85, -3.12]}, "clean slab": {"band_edges_from_the_vacuum_on_a_3x3_mesh_through_Gamma_eV": [-5.48, -3.44]}, "D3's_part_of_heaped_less_flat_which_can_jump_with_coordination_eV": 0.27}, "lone_adatom": {"binding_against_the_free_atom_eV": {"r²SCAN+rVV10": 1.71, "PBEsol": 2.7, "rev-vdW-DF2": 2.08, "HSE06+D3(BJ)": 0.87}, "in_r²SCAN+rVV10": {"each_atom's_nearest_in_the_slab_ang": ["Se 2.20, Se 2.21, Se 2.26"], "heights_over_the_clean_slab's_highest_atom_but_H_ang": [0.97], "largest_move_of_a_slab_atom_but_H_ang": 0.16, "bader_charge_e": 0.34, "atoms'_Hirshfeld_moments_muB": [1.2], "moment_of_the_cell_muB": 1.0, "highest_filled_and_lowest_empty_level_on_the_mesh_from_the_vacuum_eV": [-4.32, -3.61]}}, "free_atom's_unpaired_electrons": {"r²SCAN+rVV10": 3.0, "PBEsol": 3.0, "rev-vdW-DF2": 3.0, "HSE06+D3(BJ)": 3.0}, "bulk_metal_cohesive_energy_eV": {"r²SCAN+rVV10": 4.89, "PBEsol": 5.82, "rev-vdW-DF2": 5.17}, "fcc_Co_over_the_hcp_that_is_the_reference_eV": {"r²SCAN+rVV10": -0.04, "PBEsol": 0.02, "rev-vdW-DF2": 0.02}, "clean_slab_in_r²SCAN+rVV10": {"band_edges_from_the_vacuum_on_a_3x3_mesh_through_Gamma_eV": [-5.35, -3.64]}, "other_runs": "Those of the lone adatom, the clean slab and the other references are in this pair's record of two atoms, and each smaller cluster's in its own.", "notes_on_the_results": {"doubts": ["With 2, 3, 4, 5 and 6 Co a reacted structure lies lower in r²SCAN+rVV10, so the intact ones that the energies use are only metastable.", "The program questioned the state or energy of the flat cluster in HSE06+D3(BJ) (unconfirmed_state) and the heaped cluster in HSE06+D3(BJ) (dispersion_reference_change)."]}, "run_times": ["relaxations with a learned potential, and not DFT, 5 runs (54 atoms): 1 to 19 s each on one shared H100.", "search for a cluster's structures on the learned potential PET-MAD-S v1.6.0 (54 atoms): 457 s on 8 vCPUs (AMD EPYC).", "search for a cluster's structures on the learned potential PET-OMat-S v1.0.0 (54 atoms): 239 s on 8 vCPUs (AMD EPYC).", "r²SCAN+rVV10 points of a first look at a cluster, in the DFT code, 8 runs (54 atoms): 157 to 464 s each on 8 vCPUs (AMD EPYC).", "r²SCAN+rVV10 points of a first look at a cluster (first steps chosen on PET-MAD-S v1.6.0, corrected to them), in the DFT code, 9 runs (54 atoms): 165 to 376 s each on 8 vCPUs (AMD EPYC).", "r²SCAN+rVV10 points of a first look at a cluster (first steps chosen on PET-OMat-S v1.0.0, corrected to them), in the DFT code, 7 runs (54 atoms): 241 to 434 s each on 8 vCPUs (AMD EPYC, Intel Xeon).", "r²SCAN+rVV10 points that relax a cluster (first steps chosen on PET-MAD-S v1.6.0, corrected to them), in the DFT code (54 atoms): 692 s on 8 vCPUs (AMD EPYC).", "r²SCAN+rVV10 points that relax a cluster (first steps chosen on PET-OMat-S v1.0.0, corrected to them), in the DFT code, 4 runs (54 atoms): 353 to 602 s each on 8 vCPUs (AMD EPYC).", "r²SCAN+rVV10 points that relax a cluster, in the DFT code, 4 runs (54 atoms): 200 to 320 s each on 8 vCPUs (AMD EPYC).", "r²SCAN+rVV10 points that relax a cluster, with the search for lower states (first steps chosen on PET-OMat-S v1.0.0, corrected to them), in the DFT code, 2 runs (54 atoms): 1,649 to 1,988 s each on 16 vCPUs (AMD EPYC).", "r²SCAN+rVV10 points that relax a cluster, with the search for lower states (first steps chosen on PET-MAD-S v1.6.0, corrected to them), in the DFT code (54 atoms): 1,536 s on 16 vCPUs (AMD EPYC).", "r²SCAN+rVV10 points that relax a cluster, with the search for lower states, in the DFT code, 2 runs (54 atoms): 1,894 to 2,805 s each on 16 vCPUs (AMD EPYC).", "PBEsol points that relax a cluster, with the search for lower states (first steps chosen on PET-OMat-S v1.0.0, corrected to them), in the DFT code (54 atoms): 616 s on 16 vCPUs (AMD EPYC).", "rev-vdW-DF2 points that relax a cluster, with the search for lower states (first steps chosen on PET-OMat-S v1.0.0, corrected to them), in the DFT code (54 atoms): 821 s on 16 vCPUs (AMD EPYC).", "HSE06+D3(BJ) single point of a cluster on its slab, with the search for lower states, in the DFT code, 2 runs (54 atoms): 253 to 264 s each on one H100.", "r²SCAN+rVV10 single points of a cluster lifted off its slab, with the search for lower states, in the DFT code, 2 runs (6 atoms): 830 to 1,255 s each on 8 vCPUs (AMD EPYC).", "PBEsol points that relax a cluster, with the search for lower states, in the DFT code (54 atoms): 811 s on 16 vCPUs (AMD EPYC).", "rev-vdW-DF2 points that relax a cluster, with the search for lower states, in the DFT code (54 atoms): 1,078 s on 16 vCPUs (AMD EPYC)."]}